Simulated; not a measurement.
{"series": "Adsorption of compounds of Mo on amorphous SiO₂ with 4.1 Si–CH₃ per nm²", "what_changes": "the ligands", "about": "These values are gathered from the members' own records, and the series may have further members that aren't given here. A pair of members is compared in the methods that have both. The methods disagree on it if two put it in opposite orders, each by more than any stated margin, and it's otherwise too close to tell if one is within that margin. Signs are counted likewise. A percentage is null where the mean size is within the margin. Agreement between methods doesn't show that they're right.", "quantities": [{"quantity": "adsorption energy, in eV", "methods_and_checks": ["Plane-wave PAW DFT, with one adsorbate in a periodic slab's cell. A learned potential proposed the poses, r²SCAN+rVV10 relaxed the best, and the other functionals took its lowest structure, which they relaxed again on metals and left as it was elsewhere, so another form may be lower in them. Each value is for the lowest structure found in which the adsorbate stays whole, counted from the clean slab and the free adsorbate, and is negative for binding. A member that reacted in every start, or in effect in its lowest structure, is missing. Reactions weren't searched for and no barrier was calculated, so a member with no remark on a lower product may be only metastable too. Members can also differ in their cell, as each one's coverage shows, and unlike surfaces in their slab's thickness and in how fully they're ended."], "members": [{"member": "MoOCl4", "note": "0.7 per nm²; no bond to the surface, reaching below the outermost atoms; its class is unchecked against measurements", "r²SCAN+rVV10": -0.54, "rev-vdW-DF2": -0.5, "RPBE-D3": -0.61, "HSE06-D3": -0.75, "ωB97M-V": -0.59}, {"member": "MoCl5", "note": "0.7 per nm²; no bond to the surface; its class is unchecked against measurements", "r²SCAN+rVV10": -0.54, "rev-vdW-DF2": -0.48, "RPBE-D3": -0.61, "HSE06-D3": -0.71, "ωB97M-V": -0.61}, {"member": "Mo(CO)6", "note": "0.7 per nm²; no bond to the surface, reaching below the outermost atoms; its class is unchecked against measurements", "r²SCAN+rVV10": -0.55, "rev-vdW-DF2": -0.46, "RPBE-D3": -0.56, "HSE06-D3": -0.66, "ωB97M-V": -0.59}, {"member": "Mo(C6H6)2", "note": "0.7 per nm²; no bond to the surface; its class is unchecked against measurements", "r²SCAN+rVV10": -0.57, "rev-vdW-DF2": -0.5, "RPBE-D3": -0.58, "HSE06-D3": -0.64, "ωB97M-V": -0.66}, {"member": "Mo(NMe2)4", "note": "0.7 per nm²; no bond to the surface, reaching below the outermost atoms; its class is unchecked against measurements", "r²SCAN+rVV10": -0.67, "rev-vdW-DF2": -0.6, "RPBE-D3": -0.75, "HSE06-D3": -0.81, "ωB97M-V": -0.76}, {"member": "Mo(NtBu)2(NMe2)2", "note": "0.3 per nm²; no bond to the surface, reaching below the outermost atoms; its class is unchecked against measurements", "r²SCAN+rVV10": -0.84, "rev-vdW-DF2": -0.78, "RPBE-D3": -0.93, "HSE06-D3": -1.02, "ωB97M-V": -0.95}], "agreement": {"margin": 0.05, "all methods": {"on_each_member's_sign": {"agree": 6, "disagree": 0}, "on_each_pair's_order": {"agree": 9, "disagree": 1, "too_close_to_tell": 5}}, "rev-vdW-DF2 against r²SCAN+rVV10": {"on_each_member's_sign": {"agree": 6, "disagree": 0}, "on_each_pair's_order": {"agree": 9, "disagree": 0, "too_close_to_tell": 6}, "mean_difference": 0.065, "mean_absolute_difference_as_percent_of_the_mean_size": 10.5, "mean_absolute_difference_in_changes_between_members_as_percent_of_their_mean_size": 15.2}, "RPBE-D3 against r²SCAN+rVV10": {"on_each_member's_sign": {"agree": 6, "disagree": 0}, "on_each_pair's_order": {"agree": 9, "disagree": 0, "too_close_to_tell": 6}, "mean_difference": -0.055, "mean_absolute_difference_as_percent_of_the_mean_size": 8.9, "mean_absolute_difference_in_changes_between_members_as_percent_of_their_mean_size": 31.9}, "HSE06-D3 against r²SCAN+rVV10": {"on_each_member's_sign": {"agree": 6, "disagree": 0}, "on_each_pair's_order": {"agree": 9, "disagree": 0, "too_close_to_tell": 6}, "mean_difference": -0.147, "mean_absolute_difference_as_percent_of_the_mean_size": 23.7, "mean_absolute_difference_in_changes_between_members_as_percent_of_their_mean_size": 49.2}, "ωB97M-V against r²SCAN+rVV10": {"on_each_member's_sign": {"agree": 6, "disagree": 0}, "on_each_pair's_order": {"agree": 9, "disagree": 0, "too_close_to_tell": 6}, "mean_difference": -0.075, "mean_absolute_difference_as_percent_of_the_mean_size": 12.1, "mean_absolute_difference_in_changes_between_members_as_percent_of_their_mean_size": 25.7}}}]}